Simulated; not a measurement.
{"formula": "LaAg2Zn", "space_group": "Fm-3m", "property": "plasma frequency and Fermi velocity", "method": {"name": "r²SCAN", "program": "The DFT code and BoltzTraP2 26.3.1", "known_error": "In our tests on 28 metals, its plasma frequencies missed the measured ones by 13% in the median and were mostly too high, most of all in the magnets Fe and FeSn, at 1.7 and 2.6 times the measured."}, "notes": ["BoltzTraP2 interpolated the bands from 1330 irreducible k-points. The sums over the Fermi surface are at 300 K, without spin–orbit coupling. The plasma frequency is Drude's, unscreened. All electrons are taken to have one mean free path λ, which isn't calculated. Correlations that make electrons heavier are left out."], "structure": {"cell": {"a": 7.069}, "sites": [["La", "4a", 0, 0, 0], ["Ag", "8c", 0.25, 0.25, 0.25], ["Zn", "4b", 0.5, 0.5, 0.5]], "relaxed_in": "r²SCAN", "starting_structure": "a guess, made by putting other elements into a known structure and scaling its cell"}, "values": {"plasma_frequency_eV": 5.23, "rms_fermi_velocity_1e5_m_per_s": 4.51, "resistivity_times_mean_free_path_1e-16_ohm_m2": 9.32}, "ground_state": {"method": "r²SCAN", "program": "dft", "energy_above_hull_meV_per_atom": 146, "magnetic_order": "none"}, "notes_on_the_results": {"notes": ["On their own k-mesh, these sums have 1.13 states per eV and atom at the Fermi level."]}, "run_times": {"this_property": ["r²SCAN single point with band energies, 8 runs (4 atoms, 8×8×8 k-mesh): from 7 s (bands at 45 k-points) to 45 s (bands at 320 k-points) on 4 vCPUs, summing to 2.7 min.", "r²SCAN single point with band energies (4 atoms, 8×8×8 k-mesh, bands at 1,330 k-points): 8 s on 16 vCPUs (AMD EPYC).", "BoltzTraP2, band interpolation and Boltzmann transport, 5 runs (4 atoms, 4 bands): from 6 s (45 irreducible k-points) to 26 s (1,330 irreducible k-points) on 4 vCPUs (AMD EPYC), summing to 57 s.", "Together these used 17 vCPU-minutes."]}}